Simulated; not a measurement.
{"material": "P6₃mc CdS(10-10) on P4/nmm LaOF(101)", "family": "junctions of semiconductors and insulators", "design": {"substrate": "LaOF", "film": "CdS", "fit": 1}, "method": "One abrupt interface between two stoichiometric slabs in vacuum, at 0 K, with the film strained to the substrate. Indices are on the axes of each space group's standard setting. Each crystal was relaxed beforehand in r²SCAN+rVV10 in VASP. The learned potential PET-MAD ranked its faces and endings, and with D3 chose the arrangement, and but for magnetic metals and some other magnets set the film's thinning and inner displacements and each slab's far face, which DFT holds as they are. r²SCAN+rVV10 in our DFT code (PAW, 480 eV, dipole correction) relaxed up to 6 Å on each side of the interface, and the same atoms of each slab alone, for up to three pairs of endings. The values are those of the pair with the highest work of separation less the cost of its two cuts, which is the potential's less what the bare slabs gain in DFT. Band edges are those of the unstrained bulk crystals in HSE06, plus any spin–orbit shift from r²SCAN in VASP, lined up by the atoms' potentials in each slab's middle, and followed to the interface along any field there.", "check_against_measurements": {"summary": "The valence offsets were compared with published measurements on 103 pairs, whatever face was measured, and the conduction offsets on 40, many of them derived from measured gaps. They were 0.91 and 0.93 eV off (root mean square). Half of the valence offsets were within 0.38 eV, but 19 missed by over 1 eV, and the worst by 3.9 eV. Sorted afterwards, those with a face that is said to be made neutral by a partly filled plane, or with a warning of a field, did no better than predicting no change, and those with a gap of over 6 eV were about 1.2 eV off. The work and the dipole are unchecked. About a fifth of the library was added after this comparison: most of its magnets, ordered alloys and semimetals, every crystal of over 24 atoms, and those with Pr, Nd or a noble gas.", "properties": {"valence offset": {"bar": "missed, with a mean error in a change of 0.92 eV, against a bar of 0.35 and 1.76 for predicting no change", "least_change_taken_as_resolved": "0.95 eV"}, "conduction offset": {"bar": "missed, with a mean error in a change of 0.70 eV, against a bar of 0.35 and 1.42 for predicting no change", "least_change_taken_as_resolved": "0.95 eV"}}}, "warnings": ["Nothing tests how far the two crystals would react in time, or whether this interface could be grown. Other faces, endings or oxygen contents can give very different values."], "substrate": {"formula": "LaOF", "space_group": "P4/nmm", "lattice_lengths_A": [4.059, 4.059, 5.797], "face": "(101)", "cells_in_the_ending": 1, "outer_planes_before_relaxing": "OF, La₂ at 0.8 Å, OF at 1.7 Å", "on_the_relaxed_bare_face": "each element's outermost atom lies at a depth of 0.0 Å for O, 0.0 Å for F and 0.7 Å for La", "hse06_gap_eV": 6.39, "r2scan_rvv10_gap_without_spin_orbit_coupling_eV": 5.02, "spin_orbit_coupling_included": true, "bare_ionisation_energy_eV": 6.68, "bare_electron_affinity_eV": 0.29}, "film": {"formula": "CdS", "space_group": "P6_3mc", "lattice_lengths_A": [4.149, 4.149, 6.761], "face": "(10-10)", "cells_in_the_ending": 1, "outer_planes_before_relaxing": "CdS, CdS at 1.2 Å", "on_the_relaxed_bare_face": "each element's outermost atom lies at a depth of 0.0 Å for S and 0.7 Å for Cd", "note": "The lattice lengths are the unstrained crystal's, and the bare levels the strained film's.", "hse06_gap_eV": 2.19, "r2scan_rvv10_gap_without_spin_orbit_coupling_eV": 1.59, "spin_orbit_coupling_included": true, "bare_ionisation_energy_eV": 6.74, "bare_electron_affinity_eV": 4.55}, "fit": "1 cell of CdS(10-10) on 1 of LaOF(101), with [1-210] along [010], in 28.7 Å² and 60 atoms; the film is strained by +4.7% and −2.2% in the plane and −0.9% along its normal", "values": {"valence_offset_eV": 1.26, "conduction_offset_eV": -2.94, "work_of_separation_J_per_m2": 0.92, "shortest_distance_across_A": 2.23, "interface_dipole_eV": 1.32, "alignment": "straddling (type I), with the lower conduction edge in CdS and the higher valence edge in CdS"}, "standard_errors": {}, "definitions": {"valence_offset_eV": "The film's valence edge less the substrate's.", "conduction_offset_eV": "The film's conduction edge less the substrate's.", "work_of_separation_J_per_m2": "The energy to part the interface into two relaxed slabs, with the film still strained.", "shortest_distance_across_A": "The shortest distance between an atom of the substrate and one of the film.", "interface_dipole_eV": "How far joining raises the film's levels against the substrate's, from where a common vacuum level puts them."}, "search": ["the learned potential PET-MAD, with D3's dispersion, relaxed 32 placings, and has a work of separation of 0.93 J/m² for this one", "LaOF ends, before relaxing and in one cell of its face, in OF, La₂ at 0.8 Å, OF at 1.7 Å", "CdS ends, before relaxing and in one cell of its face, in CdS, CdS at 1.2 Å"], "other_endings": [], "bonding": "shortest distance across 2.23 Å (Cd–O, the film's atom first); contacts within 1.17 times their covalent radii and 0.7 Å of both atoms' shortest: Cd–O 3.5 per nm² at 2.23 Å, S–La 3.5 per nm² at 3.07 Å", "structure": {"cell_A": [[4.059, 0.0, 0.0], [0.0, 7.077, 0.0], [0.0, 0.0, 53.76]], "symbols": "O F La La O F O F La La O F O F La La O F O F La La O F O F La La O F O F La La O F Cd S Cd S Cd S Cd S Cd S Cd S Cd S Cd S Cd S Cd S Cd S Cd S", "substrate_atoms": 36, "positions_from_the_learned_potential_A": [[2.03, 1.32, 7.19], [0.0, 4.91, 7.21], [0.0, 0.35, 7.87], [2.03, 3.52, 8.08], [0.0, 2.5, 8.83], [2.03, 6.05, 8.86], [2.03, 3.67, 10.45], [0.0, 0.15, 10.44], [4.06, 2.65, 11.19], [2.03, 5.86, 11.4], [0.0, 4.84, 12.13], [2.03, 1.3, 12.13], [2.03, 6.01, 13.8], [0.0, 2.47, 13.8], [0.0, 4.98, 14.51], [2.03, 1.12, 14.74], [0.0, 0.09, 15.46], [2.03, 3.63, 15.46], [2.03, 1.26, 17.12], [0.0, 4.8, 17.12], [0.0, 0.23, 17.84], [2.03, 3.45, 18.06], [0.0, 2.42, 18.78], [2.03, 5.96, 18.78], [2.03, 3.58, 20.44], [0.0, 0.05, 20.44], [4.06, 2.56, 21.17], [2.03, 5.78, 21.41], [4.06, 4.75, 22.13], [2.03, 1.21, 22.12], [2.03, 5.99, 23.77], [4.06, 2.28, 23.7], [4.05, 4.88, 24.52], [2.02, 1.05, 24.7], [4.06, 0.08, 25.5], [2.03, 3.48, 25.03], [0.0, 3.0, 45.83], [0.01, 0.71, 46.57], [2.04, 6.99, 45.34], [2.03, 4.35, 45.23], [2.03, 3.45, 42.82], [2.03, 0.88, 42.92], [0.0, 7.05, 41.7], [0.0, 4.46, 41.69], [0.0, 3.51, 39.33], [0.0, 0.92, 39.34], [2.03, 7.05, 38.14], [2.03, 4.46, 38.13], [2.03, 3.51, 35.77], [2.03, 0.92, 35.78], [0.0, 7.05, 34.57], [0.0, 4.46, 34.57], [0.0, 3.51, 32.21], [0.0, 0.92, 32.21], [2.03, 7.03, 31.04], [2.03, 4.46, 31.04], [2.03, 3.46, 28.71], [2.03, 0.87, 28.64], [0.0, 6.77, 27.72], [0.0, 4.28, 27.51]], "relaxed_positions_A": [[2.03, 1.32, 7.19], [0.0, 4.91, 7.21], [0.0, 0.35, 7.87], [2.03, 3.52, 8.08], [0.0, 2.5, 8.83], [2.03, 6.05, 8.86], [2.03, 3.67, 10.45], [0.0, 0.15, 10.44], [4.06, 2.65, 11.19], [2.03, 5.86, 11.4], [0.0, 4.84, 12.13], [2.03, 1.3, 12.13], [2.03, 6.01, 13.8], [0.0, 2.47, 13.8], [0.0, 4.98, 14.51], [2.03, 1.12, 14.74], [0.0, 0.09, 15.46], [2.03, 3.63, 15.46], [2.03, 1.26, 17.12], [0.0, 4.8, 17.12], [0.0, 0.23, 17.84], [2.03, 3.45, 18.06], [0.0, 2.42, 18.78], [2.03, 5.96, 18.78], [2.03, 3.58, 20.44], [0.0, 0.05, 20.44], [4.06, 2.55, 21.17], [2.03, 5.78, 21.39], [4.06, 4.75, 22.13], [2.03, 1.21, 22.13], [2.03, 5.99, 23.78], [4.06, 2.28, 23.7], [4.06, 4.87, 24.5], [2.03, 1.05, 24.69], [4.06, 0.09, 25.51], [2.03, 3.48, 25.02], [0.0, 2.98, 45.84], [0.0, 0.68, 46.58], [2.03, 6.97, 45.35], [2.03, 4.33, 45.24], [2.03, 3.42, 42.83], [2.03, 0.86, 42.93], [0.0, 7.02, 41.71], [0.0, 4.43, 41.7], [0.0, 3.48, 39.34], [0.0, 0.89, 39.35], [2.03, 7.02, 38.15], [2.03, 4.43, 38.14], [2.03, 3.48, 35.78], [2.03, 0.89, 35.79], [0.0, 7.02, 34.59], [0.0, 4.43, 34.58], [0.0, 3.48, 32.22], [0.0, 0.89, 32.23], [2.03, 7.0, 31.04], [2.03, 4.44, 31.05], [2.03, 3.45, 28.71], [2.03, 0.86, 28.65], [0.0, 6.77, 27.7], [0.0, 4.27, 27.51]], "largest_force_eV_per_A": 0.005}, "run_times": ["structure search with the learned potential PET-MAD and D3 (60 atoms): 109 s on 16 vCPUs (AMD EPYC).", "r²SCAN+rVV10 potentials and edges of a bulk crystal in our DFT code, 2 runs (4 to 6 atoms): 4 to 5 s each on 16 vCPUs (AMD EPYC, Intel Xeon).", "HSE06 band edges of a bulk crystal in our DFT code, 2 runs (4 to 6 atoms): 8 to 23 s each on 16 vCPUs (AMD EPYC, Intel Xeon).", "r²SCAN+rVV10 relaxation of a slab in our DFT code, 3 runs (24 to 60 atoms): 30 to 92 s each on 16 vCPUs (AMD EPYC, Intel Xeon).", "r²SCAN+rVV10 single point of a slab in our DFT code, 3 runs (24 to 60 atoms): 17 to 62 s each on 16 vCPUs (AMD EPYC)."]}